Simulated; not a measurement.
{"formula": "Y2AgP2O", "space_group": "C2/m", "property": "effective masses", "method": {"name": "r²SCAN without spin–orbit coupling or phonons, as the bare bands' conductivity masses, averaged over each edge's carriers at 300 K", "program": "The DFT code and BoltzTraP2 26.3.1"}, "notes": ["A carrier's mass is the harmonic mean over directions.", "The distance to the next band is the least at one k-point, among the states within 0.1 eV of the edge.", "Coordinates of k are in the reciprocal axes of the conventional cell.", "The remaining notes are on the crystal's structure and ground state.", "r²SCAN puts Cu's and Ag's filled d levels too high, so such a compound's gap is typically 0.6 to 1.1 eV too narrow, and can close."], "caution": "Some of these results are doubtful; see the notes after them.", "values": {"electron_mass_mₑ": 0.31, "electron_masses_by_direction_mₑ": {"along b": 0.16, "at 6° from the normal to the ab plane": 0.3, "at 6° from a": 4.2}, "electron_density_of_states_mass_mₑ": 0.55, "effective_density_of_conduction_states_at_300_K_per_cm3": 1e+19, "conduction_bottom_at": "Γ", "distance_to_the_next_conduction_band_eV": 0.87, "hole_mass_mₑ": 0.4, "hole_masses_by_direction_mₑ": {"along b": 0.35, "at 12° from a": 0.38, "at 12° from the normal to the ab plane": 0.47}, "hole_density_of_states_mass_mₑ": 0.96, "effective_density_of_valence_states_at_300_K_per_cm3": 2.4e+19, "valence_top_at": "near k = (0, 0.1, 0)", "distance_to_the_next_valence_band_eV": 0.0}, "structure": {"cell": {"a": 14.785, "b": 4.062, "c": 10.634, "beta": 135.46}, "sites": [["Y", "4i", 0.124, 0, 0.3079], ["Y", "4i", 0.1809, 0, 0.7024], ["Ag", "4i", 0.3574, 0, 0.1042], ["P", "4i", 0.1432, 0, 0.0467], ["P", "4i", 0.4653, 0, 0.5651], ["O", "4i", 0.2863, 0, 0.6257]], "relaxed_in": "r²SCAN", "starting_structure": "a guess, made by putting other elements into a structure that a learned potential had relaxed, and scaling its cell"}, "ground_state": {"method": "r²SCAN", "program": "dft", "energy_above_hull_meV_per_atom": 92, "magnetic_order": "none"}, "notes_on_the_results": {"notes": ["The gap of these bands, 0.11 eV, is well under HSE06's with spin–orbit coupling, 0.34, so a light band's mass is probably too light.", "The remaining notes are on the crystal's structure and ground state.", "The crystal's relaxation moved far from the starting structure."], "on_the_method": {"known_error": "These bands' gap is far from HSE06's, which our tests don't cover, and a light band's mass can then be off by a factor of two or more."}}, "run_times": {"this_property": ["r²SCAN single point with band energies, 5 runs (12 atoms, 120 k-points): from 10 s (bands at 85 k-points) to 25 s (bands at 320 k-points) on 16 vCPUs (AMD EPYC), summing to 74 s.", "r²SCAN single point with band energies (12 atoms, 120 k-points, bands at 1 k-point): 16 s on 4 vCPUs (AMD EPYC).", "BoltzTraP2, band interpolation and Boltzmann transport (12 atoms, 4 bands, 563 irreducible k-points): 7 s on 4 vCPUs (Intel Xeon).", "Together these used 21 vCPU-minutes."]}}